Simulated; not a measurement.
{"material": "F-43m SiC(110) on F-43m BN(110)", "family": "junctions of semiconductors and insulators", "design": {"substrate": "BN F-43m", "film": "SiC", "fit": 1}, "method": "One abrupt interface between two stoichiometric slabs in vacuum, at 0 K, with the film strained to the substrate. Indices are on the axes of each space group's standard setting. Each crystal was relaxed beforehand in r²SCAN+rVV10 in VASP. The learned potential PET-MAD ranked its faces and endings, and with D3 chose the arrangement, and but for magnetic metals and some other magnets set the film's thinning and inner displacements and each slab's far face, which DFT holds as they are. r²SCAN+rVV10 in our DFT code (PAW, 480 eV, dipole correction) relaxed up to 6 Å on each side of the interface, and the same atoms of each slab alone, for up to three pairs of endings. The values are those of the pair with the highest work of separation less the cost of its two cuts, which is the potential's less what the bare slabs gain in DFT. Band edges are those of the unstrained bulk crystals in HSE06, plus any spin–orbit shift from r²SCAN in VASP, lined up by the atoms' potentials in each slab's middle, and followed to the interface along any field there.", "check_against_measurements": {"summary": "The valence offsets were compared with published measurements on 103 pairs, whatever face was measured, and the conduction offsets on 40, many of them derived from measured gaps. They were 0.91 and 0.93 eV off (root mean square). Half of the valence offsets were within 0.38 eV, but 19 missed by over 1 eV, and the worst by 3.9 eV. Sorted afterwards, those with a face that is said to be made neutral by a partly filled plane, or with a warning of a field, did no better than predicting no change, and those with a gap of over 6 eV were about 1.2 eV off. The work and the dipole are unchecked. About a fifth of the library was added after this comparison: most of its magnets, ordered alloys and semimetals, every crystal of over 24 atoms, and those with Pr, Nd or a noble gas.", "properties": {"valence offset": {"bar": "missed, with a mean error in a change of 0.92 eV, against a bar of 0.35 and 1.76 for predicting no change", "least_change_taken_as_resolved": "0.95 eV"}, "conduction offset": {"bar": "missed, with a mean error in a change of 0.70 eV, against a bar of 0.35 and 1.42 for predicting no change", "least_change_taken_as_resolved": "0.95 eV"}}}, "known_limit": "Our DFT code often warns that a k-mesh, which is shifted off Γ, lacks the crystal's symmetry. For 107 bulk crystals with that warning, the HSE06 gaps were within 0.1 eV of VASP's. Its effect on the slabs is untested.", "warnings": ["Nothing tests how far the two crystals would react in time, or whether this interface could be grown. Other faces, endings or oxygen contents can give very different values."], "caution": "Some of these results are doubtful; see the notes after them.", "substrate": {"formula": "BN", "space_group": "F-43m", "lattice_lengths_A": [3.611, 3.611, 3.611], "face": "(110)", "cells_in_the_ending": 1, "outer_planes_before_relaxing": "BN, BN at 1.3 Å, BN at 2.6 Å", "on_the_relaxed_bare_face": "each element's outermost atom lies at a depth of 0.0 Å for N and 0.2 Å for B", "hse06_gap_eV": 5.79, "r2scan_rvv10_gap_without_spin_orbit_coupling_eV": 4.96, "spin_orbit_coupling_included": false, "bare_ionisation_energy_eV": 7.97, "bare_electron_affinity_eV": 2.18}, "film": {"formula": "SiC", "space_group": "F-43m", "lattice_lengths_A": [4.35, 4.35, 4.35], "face": "(110)", "cells_in_the_ending": 1, "outer_planes_before_relaxing": "SiC, SiC at 1.5 Å", "on_the_relaxed_bare_face": "each element's outermost atom lies at a depth of 0.0 Å for C and 0.2 Å for Si", "note": "The lattice lengths are the unstrained crystal's, and the bare levels the strained film's.", "hse06_gap_eV": 2.22, "r2scan_rvv10_gap_without_spin_orbit_coupling_eV": 1.68, "spin_orbit_coupling_included": false, "bare_ionisation_energy_eV": 6.83, "bare_electron_affinity_eV": 4.61}, "fit": "2 cells of SiC(110) on 3 of BN(110), with [001] along [1-1-2], in 27.7 Å² and 114 atoms; the film is strained by +1.7% and +1.7% in the plane and −0.4% along its normal", "values": {"valence_offset_eV": 1.05, "conduction_offset_eV": -2.52, "work_of_separation_J_per_m2": 1.83, "shortest_distance_across_A": 1.62, "interface_dipole_eV": -0.09, "alignment": "straddling (type I), with the lower conduction edge in SiC and the higher valence edge in SiC"}, "standard_errors": {}, "definitions": {"valence_offset_eV": "The film's valence edge less the substrate's.", "conduction_offset_eV": "The film's conduction edge less the substrate's.", "work_of_separation_J_per_m2": "The energy to part the interface into two relaxed slabs, with the film still strained.", "shortest_distance_across_A": "The shortest distance between an atom of the substrate and one of the film.", "interface_dipole_eV": "How far joining raises the film's levels against the substrate's, from where a common vacuum level puts them."}, "search": ["the learned potential PET-MAD, with D3's dispersion, relaxed 32 placings, and has a work of separation of 1.69 J/m² for this one", "BN ends, before relaxing and in one cell of its face, in BN, BN at 1.3 Å, BN at 2.6 Å", "SiC ends, before relaxing and in one cell of its face, in SiC, SiC at 1.5 Å"], "other_endings": [], "bonding": "shortest distance across 1.62 Å (C–B, the film's atom first); contacts within 1.17 times their covalent radii and 0.7 Å of both atoms' shortest: C–B 3.6 per nm² at 1.62 Å, C–N 3.6 per nm² at 1.65 Å, Si–N 3.6 per nm² at 1.78 Å, Si–B 3.6 per nm² at 2.01 Å", "structure": {"cell_A": [[2.553, 3.611, 0.0], [-5.106, 3.611, 0.0], [0.0, 0.0, 44.8]], "symbols": "B N B N B N B N B N B N B N B N B N B N B N B N B N B N B N B N B N B N B N B N B N B N B N B N B N B N B N B N B N B N B N B N B N Si C Si C Si C Si C Si C Si C Si C Si C Si C Si C Si C Si C Si C Si C Si C Si C Si C Si C Si C Si C Si C Si C Si C Si C", "substrate_atoms": 66, "positions_from_the_learned_potential_A": [[-2.55, 7.03, 7.09], [-3.83, 2.76, 6.87], [-1.28, 5.41, 8.1], [-2.55, 4.53, 8.12], [-2.55, 3.61, 9.44], [-1.28, 6.32, 9.42], [-1.28, 5.42, 10.69], [-2.55, 4.51, 10.69], [-2.55, 7.22, 11.97], [-1.28, 6.32, 11.97], [-1.28, 5.42, 13.24], [-2.55, 4.51, 13.24], [-2.55, 3.61, 14.52], [-3.83, 2.71, 14.52], [-1.28, 5.42, 15.8], [-2.55, 4.51, 15.8], [-2.56, 3.61, 17.08], [-1.29, 6.31, 17.05], [-1.3, 5.39, 18.33], [-2.56, 4.49, 18.38], [-2.67, 3.5, 19.74], [-1.33, 6.29, 19.54], [-0.0, 3.42, 7.09], [1.28, 2.76, 6.87], [-3.83, 5.41, 8.1], [-0.0, 0.92, 8.12], [-2.55, 7.22, 9.44], [1.28, 2.71, 9.42], [-3.83, 5.42, 10.69], [0.0, 0.9, 10.69], [0.0, 3.61, 11.97], [1.28, 2.71, 11.97], [-3.83, 5.42, 13.24], [0.0, 0.9, 13.24], [-5.11, 3.61, 14.52], [1.28, 2.71, 14.52], [-3.83, 5.42, 15.8], [0.0, 0.9, 15.8], [-2.54, 7.21, 17.02], [1.28, 2.71, 17.07], [-3.81, 5.41, 18.33], [0.02, 0.95, 18.35], [-2.51, 7.06, 19.31], [1.3, 2.86, 19.58], [-2.55, 3.42, 7.09], [-1.28, 2.76, 6.87], [-1.28, 1.8, 8.1], [-0.0, 4.53, 8.12], [0.0, 3.61, 9.44], [-1.28, 2.71, 9.42], [-1.28, 1.81, 10.69], [0.0, 4.51, 10.69], [-2.55, 3.61, 11.97], [-1.28, 2.71, 11.97], [-1.28, 1.81, 13.24], [0.0, 4.51, 13.24], [0.0, 3.61, 14.52], [-1.28, 2.71, 14.52], [-1.28, 1.81, 15.8], [0.0, 4.51, 15.8], [-0.0, 3.62, 17.06], [-1.27, 2.71, 17.1], [-1.28, 1.8, 18.38], [-0.01, 4.55, 18.31], [-0.04, 3.72, 19.57], [-1.23, 2.65, 19.7], [-3.81, 3.05, 37.71], [-0.45, 5.1, 37.93], [-1.12, 4.14, 36.49], [-3.02, 4.17, 36.46], [-3.68, 3.24, 34.89], [-0.49, 5.05, 34.91], [-1.12, 4.14, 33.38], [-3.03, 4.15, 33.38], [-3.68, 3.24, 31.85], [-0.48, 5.05, 31.85], [-1.12, 4.14, 30.32], [-3.03, 4.15, 30.32], [-3.68, 3.24, 28.78], [-0.48, 5.05, 28.78], [-1.12, 4.14, 27.25], [-3.03, 4.15, 27.25], [-3.68, 3.24, 25.73], [-0.48, 5.05, 25.74], [-1.14, 4.14, 24.23], [-3.04, 4.15, 24.2], [-3.63, 3.26, 22.63], [-0.46, 5.11, 22.79], [-0.96, 4.23, 21.29], [-2.83, 4.22, 21.18], [-1.25, 1.25, 37.71], [2.11, 3.29, 37.93], [1.43, 2.33, 36.49], [-0.46, 2.37, 36.46], [-1.13, 1.43, 34.89], [2.07, 3.24, 34.91], [1.43, 2.34, 33.38], [-0.48, 2.34, 33.38], [-1.12, 1.43, 31.85], [2.07, 3.24, 31.85], [1.43, 2.33, 30.32], [-0.48, 2.34, 30.32], [-1.12, 1.43, 28.78], [2.07, 3.24, 28.78], [1.43, 2.33, 27.25], [-0.48, 2.34, 27.25], [-1.12, 1.43, 25.72], [2.07, 3.25, 25.71], [1.44, 2.33, 24.19], [-0.47, 2.34, 24.17], [-1.18, 1.39, 22.67], [2.06, 3.23, 22.61], [1.31, 2.18, 21.21], [-0.62, 2.31, 21.19]], "relaxed_positions_A": [[-2.55, 7.03, 7.09], [-3.83, 2.76, 6.87], [-1.28, 5.41, 8.1], [-2.55, 4.53, 8.12], [-2.55, 3.61, 9.44], [-1.28, 6.32, 9.42], [-1.28, 5.42, 10.69], [-2.55, 4.51, 10.69], [-2.55, 7.22, 11.97], [-1.28, 6.32, 11.97], [-1.28, 5.42, 13.24], [-2.55, 4.51, 13.24], [-2.55, 3.61, 14.52], [-3.83, 2.71, 14.52], [-1.28, 5.42, 15.8], [-2.55, 4.51, 15.8], [-2.56, 3.6, 17.1], [-1.28, 6.31, 17.05], [-1.3, 5.39, 18.35], [-2.56, 4.48, 18.39], [-2.67, 3.5, 19.75], [-1.34, 6.29, 19.56], [-0.0, 3.42, 7.09], [1.28, 2.76, 6.87], [-3.83, 5.41, 8.1], [-0.0, 0.92, 8.12], [-2.55, 7.22, 9.44], [1.28, 2.71, 9.42], [-3.83, 5.42, 10.69], [0.0, 0.9, 10.69], [0.0, 3.61, 11.97], [1.28, 2.71, 11.97], [-3.83, 5.42, 13.24], [0.0, 0.9, 13.24], [-5.11, 3.61, 14.52], [1.28, 2.71, 14.52], [-3.83, 5.42, 15.8], [0.0, 0.9, 15.8], [-2.54, 7.21, 17.03], [1.28, 2.71, 17.07], [-3.8, 5.41, 18.35], [0.02, 0.94, 18.36], [-2.5, 7.06, 19.33], [1.3, 2.85, 19.59], [-2.55, 3.42, 7.09], [-1.28, 2.76, 6.87], [-1.28, 1.8, 8.1], [-0.0, 4.53, 8.12], [0.0, 3.61, 9.44], [-1.28, 2.71, 9.42], [-1.28, 1.81, 10.69], [0.0, 4.51, 10.69], [-2.55, 3.61, 11.97], [-1.28, 2.71, 11.97], [-1.28, 1.81, 13.24], [0.0, 4.51, 13.24], [0.0, 3.61, 14.52], [-1.28, 2.71, 14.52], [-1.28, 1.81, 15.8], [0.0, 4.51, 15.8], [-0.0, 3.62, 17.07], [-1.27, 2.71, 17.1], [-1.28, 1.79, 18.4], [-0.01, 4.53, 18.32], [-0.04, 3.71, 19.58], [-1.22, 2.64, 19.71], [-3.79, 3.04, 37.75], [-0.43, 5.09, 37.97], [-1.11, 4.13, 36.53], [-3.0, 4.16, 36.5], [-3.66, 3.22, 34.93], [-0.47, 5.04, 34.95], [-1.1, 4.13, 33.42], [-3.01, 4.14, 33.42], [-3.66, 3.23, 31.89], [-0.46, 5.04, 31.89], [-1.1, 4.13, 30.36], [-3.02, 4.13, 30.36], [-3.66, 3.23, 28.83], [-0.46, 5.04, 28.83], [-1.1, 4.13, 27.29], [-3.02, 4.13, 27.29], [-3.66, 3.23, 25.76], [-0.46, 5.04, 25.78], [-1.12, 4.13, 24.26], [-3.03, 4.14, 24.23], [-3.62, 3.24, 22.66], [-0.45, 5.09, 22.83], [-0.94, 4.21, 21.31], [-2.81, 4.21, 21.2], [-1.24, 1.24, 37.75], [2.13, 3.28, 37.97], [1.45, 2.32, 36.53], [-0.44, 2.36, 36.5], [-1.11, 1.42, 34.93], [2.09, 3.23, 34.95], [1.45, 2.33, 33.42], [-0.46, 2.33, 33.42], [-1.1, 1.42, 31.89], [2.09, 3.23, 31.89], [1.45, 2.32, 30.36], [-0.46, 2.33, 30.36], [-1.1, 1.42, 28.83], [2.09, 3.23, 28.83], [1.45, 2.32, 27.29], [-0.46, 2.33, 27.29], [-1.1, 1.42, 25.75], [2.09, 3.23, 25.75], [1.46, 2.32, 24.22], [-0.45, 2.33, 24.21], [-1.17, 1.38, 22.71], [2.07, 3.22, 22.64], [1.34, 2.18, 21.23], [-0.61, 2.28, 21.2]], "largest_force_eV_per_A": 0.143}, "notes_on_the_results": {"warnings": ["Alone, the slab of SiC has states deep in its gap, as a face that isn't fully reconstructed does. Its bare levels, the dipole and the work may therefore be far from a real surface's, and so may the line-up where the crystals hardly bond."]}, "run_times": ["structure search with the learned potential PET-MAD and D3 (114 atoms): 456 s on 16 vCPUs (AMD EPYC).", "r²SCAN+rVV10 potentials and edges of a bulk crystal in our DFT code, 2 runs (2 atoms): 5 to 6 s each on 16 vCPUs (AMD EPYC, Intel Xeon).", "HSE06 band edges of a bulk crystal in our DFT code, 2 runs (2 atoms): 6 to 8 s each on 16 vCPUs (AMD EPYC, Intel Xeon).", "r²SCAN+rVV10 relaxation of a slab in our DFT code, 3 runs (48 to 114 atoms): 53 to 285 s each on 16 vCPUs (AMD EPYC, Intel Xeon).", "r²SCAN+rVV10 single point of a slab in our DFT code, 3 runs (48 to 114 atoms): 21 to 193 s each on 16 vCPUs (AMD EPYC, Intel Xeon)."]}